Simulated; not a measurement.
{"formula": "Ba4HfS6", "space_group": "R-3c", "property": "Bader charges", "method": {"name": "r²SCAN+rVV10, with Bader's analysis of the density", "program": "our DFT code", "known_error": "In our tests on over 100 crystals, our DFT code's and VASP's mean charges of an element differed by 0.01 e in the median, and by about 0.3 e at most, in perchlorates, where our DFT code's match a calculation with all the electrons."}, "notes": ["Sites are numbered by element in the order of the structure's list, and are given only where an element's atoms differ by 0.05 e or more.", "A Bader charge is not an oxidation state: in a salt it's usually smaller, and in an alloy it also counts how the atoms share the space.", "Our own script averages the atoms' charges, and gives any maximum of the density on a bond between two like atoms of a non-metal or metalloid to those atoms.", "The values leave out spin–orbit coupling.", "The remaining notes are on the crystal's structure and ground state.", "The gap in r²SCAN+rVV10 is typically 20 to 30% too narrow, by our tests."], "values": {"mean_charges_e": {"Ba": 1.48, "Hf": 2.24, "S": -1.36}, "charges_of_unlike_sites_e": {"Ba1": 1.43, "Ba2": 1.49}, "mean_basin_volumes_Å3": {"Ba": 27.1, "Hf": 12.3, "S": 31.6}}, "structure": {"cell": {"a": 11.99, "c": 14.952}, "sites": [["Ba", "6a", 0, 0, 0.25], ["Ba", "18e", 0.3721, 0, 0.25], ["Hf", "6b", 0, 0, 0], ["S", "36f", 0.0264, 0.1868, 0.4003]], "relaxed_in": "r²SCAN+rVV10", "starting_structure": "a guess, made by putting other elements into another crystal's structure, and relaxing or resizing it with learned potentials"}, "ground_state": {"method": "r²SCAN+rVV10", "program": "our DFT code", "energy_above_hull_meV_per_atom": 0, "magnetic_order": "none"}, "run_times": {"this_property": ["Our DFT code, r²SCAN+rVV10 single point with Bader charges (22 atoms, 80 k-points): 19 s on 16 vCPUs (AMD EPYC)."]}}